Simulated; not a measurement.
{"material": "Fm-3m TaN(100) on I4₁/amd HfSiO₄(110)", "family": "metals on semiconductors and insulators", "design": {"substrate": "HfSiO4", "film": "TaN Fm-3m", "fit": 1}, "method": "One abrupt interface between two stoichiometric slabs in vacuum, at 0 K, with the film strained to the substrate. Each crystal was relaxed beforehand in r²SCAN+rVV10 in VASP. The learned potential PET-MAD ranked its faces and endings, and with D3 chose the arrangement, and but for a ferromagnet set the film's thinning and inner displacements and each slab's far face, which DFT holds as they are. r²SCAN+rVV10 in our DFT code (PAW, 480 eV, dipole correction) relaxed up to 6 Å on each side of the interface, and the same atoms of each slab alone, for up to three pairs of endings. The values are those of the pair with the highest work of separation less what its two cuts cost in the potential. Band edges are those of the unstrained bulk crystals in HSE06, plus any spin–orbit shift from r²SCAN in VASP, lined up by the atoms' potentials in each slab's middle, and followed to the interface along any field there.", "check_against_measurements": {"summary": "The barriers were compared with published measurements on 249 pairs, whatever face was measured and with a pair's two barriers related by its measured gap, and were 0.45 eV off for electrons and 0.53 for holes (root mean square), with the largest misses on wide gaps. Their differences between two substrates under one metal beat predicting none, though for electrons only narrowly without the gaps of over 5 eV, but those between two metals on one substrate didn't: they were 0.44 eV off against 0.38, though 70% of those measured at 0.2 eV or more had the right sign. The works were compared with those of 62 pairs, mostly from liquid drops on ceramics or glass and then raised by 28% (the median by which the solid metals' calculated surface energies exceed their liquids' measured surface tensions), and were 0.76 J/m² too high on average, most of all on nitrides, SiC and diamond, and their differences were worse than predicting none (1.04 against 0.54 J/m²). The dipole is unchecked. Where two metals' barriers were calculated to differ by 0.65 eV or more, the measured difference was typically a third of that, so a ranking of metals is the calculation's, and may not hold in real contacts. The 25 electron barriers that were calculated at 0.6 eV or less, with 1.5 eV or more for holes, were 0.5 eV too low on average. About a fifth of the library was added after this comparison: most of its magnets, ordered alloys and semimetals, every crystal of over 24 atoms, and those with Pr, Nd or a noble gas. Eleven electron barriers with those metals, seven of them Cr's, were then 0.77 eV off, or 0.43 without Cr on BN, which was 2.2 eV too low. Three more were stopped unfinished.", "properties": {"electron barrier": {"bar": "missed, with an error in a change of substrate of 0.63 eV, against a bar of 0.40 and 1.31 for predicting no change", "least_change_taken_as_resolved": "0.65 eV"}, "hole barrier": {"bar": "missed, with an error in a change of substrate of 0.80 eV, against a bar of 0.40 and 1.71 for predicting no change", "least_change_taken_as_resolved": "0.8 eV"}}, "failed": {"a barrier's change between two metals on one substrate": "an error of 0.44 eV, against a bar of 0.40 and 0.38 for predicting no change", "work of separation": "an error in a change of 1.04 J/m², against a bar of 0.45 and 0.54 for predicting no change"}}, "known_limit": "Against measurements of liquid metals on crystals with a gap, this method's works of separation did worse than predicting no change. They are those of ideal, clean faces, and can be many times the measured ones, above all on diamond, SiC and nitrides.", "warnings": ["Nothing tests whether the two crystals would react, or whether this interface could be grown. Other faces, endings or oxygen contents can give very different values."], "substrate": {"formula": "HfSiO4", "space_group": "I4_1/amd", "lattice_lengths_A": [6.557, 6.557, 5.963], "face": "(110)", "cells_in_the_ending": 1, "outer_planes_before_relaxing": "O₂, HfSi at 0.9 Å, O₂ at 1.7 Å, O₂ at 2.3 Å", "hse06_gap_eV": 7.29, "spin_orbit_coupling_included": true, "bare_ionisation_energy_eV": 9.47, "bare_electron_affinity_eV": 2.18}, "film": {"formula": "TaN", "space_group": "Fm-3m", "lattice_lengths_A": [4.389, 4.389, 4.389], "face": "(100)", "cells_in_the_ending": 1, "outer_planes_before_relaxing": "TaN, TaN at 2.2 Å", "bare_work_function_eV": 3.2}, "fit": "6 cells of TaN(100) on 2 of HfSiO₄(110), with [011] along [001], in 55.3 Å² and 168 atoms; the film is strained by −0.4% and −3.9% in the plane and +1.3% along its normal", "values": {"electron_barrier_eV": 1.5, "hole_barrier_eV": 5.79, "work_of_separation_J_per_m2": 1.48, "shortest_distance_across_A": 2.12, "interface_dipole_eV": -0.47}, "standard_errors": {}, "definitions": {"electron_barrier_eV": "The substrate's conduction edge less the Fermi level.", "hole_barrier_eV": "The Fermi level less the substrate's valence edge.", "work_of_separation_J_per_m2": "The energy to part the interface into two relaxed slabs, with the film still strained.", "shortest_distance_across_A": "The shortest distance between an atom of the substrate and one of the film.", "interface_dipole_eV": "How far joining raises the film's levels against the substrate's, from where a common vacuum level puts them."}, "search": ["the learned potential PET-MAD, with D3's dispersion, relaxed 32 placings, and has a work of separation of 1.41 J/m² for this one", "HfSiO₄ ends, before relaxing and in one cell of its face, in O₂, HfSi at 0.9 Å, O₂ at 1.7 Å, O₂ at 2.3 Å", "TaN ends, before relaxing and in one cell of its face, in TaN, TaN at 2.2 Å"], "other_endings": [], "bonding": "shortest distance across 2.12 Å (N–Hf, the film's atom first); contacts within 1.17 times their covalent radii and 0.7 Å of both atoms' shortest: N–Hf 1.8 per nm² at 2.12 Å, Ta–O 7.2 per nm² at 2.22–2.32 Å", "structure": {"cell_A": [[3.225, 5.015, 0.0], [-7.8, 5.015, 0.0], [0.0, 0.0, 44.8]], "symbols": "O O Hf Si O O O O Hf Si O O O O Hf Si O O O O Hf Si O O O O Hf Si O O O O Hf Si O O O O Hf Si O O O O Hf Si O O O O Hf Si O O O O Hf Si O O O O Hf Si O O O O Hf Si O O O O Hf Si O O O O Hf Si O O O O Hf Si O O O O Hf Si O O Ta N Ta N Ta N Ta N Ta N Ta N Ta N Ta N Ta N Ta N Ta N Ta N Ta N Ta N Ta N Ta N Ta N Ta N Ta N Ta N Ta N Ta N Ta N Ta N Ta N Ta N Ta N Ta N Ta N Ta N Ta N Ta N Ta N Ta N Ta N Ta N", "substrate_atoms": 96, "positions_from_the_learned_potential_A": [[-3.63, 6.09, 6.54], [-0.93, 3.93, 6.53], [-5.05, 5.01, 7.59], [-3.43, 7.52, 7.32], [-4.78, 7.23, 8.28], [0.19, 2.81, 8.29], [-6.48, 5.44, 8.97], [1.9, 4.59, 8.98], [1.61, 2.51, 9.79], [-2.29, 5.02, 9.83], [-0.13, 1.36, 10.68], [-4.44, 8.67, 10.68], [0.61, 3.65, 11.27], [-5.18, 6.38, 11.27], [-3.43, 7.52, 12.13], [-5.04, 5.02, 12.13], [-0.84, 4.57, 12.99], [-3.74, 5.46, 12.99], [-4.88, 7.96, 13.6], [0.31, 2.07, 13.6], [-2.29, 5.02, 14.45], [1.61, 2.51, 14.45], [1.47, 3.88, 15.31], [-6.05, 6.15, 15.31], [-3.29, 6.15, 15.91], [-1.28, 3.88, 15.91], [-5.04, 5.02, 16.77], [-3.43, 7.52, 16.77], [-4.74, 7.08, 17.63], [0.16, 2.95, 17.63], [-6.5, 5.46, 18.23], [1.92, 4.57, 18.23], [1.61, 2.51, 19.09], [-2.29, 5.02, 19.09], [-0.13, 1.35, 19.98], [-4.45, 8.68, 19.99], [0.62, 3.62, 20.62], [-5.19, 6.41, 20.62], [-3.45, 7.56, 21.41], [-5.07, 5.03, 21.42], [-0.81, 4.57, 22.31], [-3.77, 5.46, 22.31], [-4.85, 7.98, 23.01], [0.27, 2.05, 23.02], [3.22, 5.01, 23.75], [-6.19, 7.52, 23.88], [1.35, 3.97, 24.58], [-5.92, 6.06, 24.58], [-1.34, 1.08, 6.54], [-3.21, 8.94, 6.53], [0.47, 5.01, 7.59], [-1.14, 2.51, 7.32], [-2.49, 2.21, 8.28], [-2.1, 7.83, 8.29], [-0.97, 5.44, 8.97], [-3.61, 4.59, 8.98], [-3.9, 2.51, 9.79], [-0.0, 0.0, 9.83], [-2.42, 6.38, 10.68], [-2.15, 3.65, 10.68], [-4.91, 3.65, 11.27], [0.33, 6.38, 11.27], [-1.14, 2.51, 12.13], [0.47, 5.02, 12.13], [-6.35, 4.57, 12.99], [1.77, 5.46, 12.99], [-2.6, 2.95, 13.6], [-1.98, 7.08, 13.6], [3.22, 5.02, 14.45], [-3.9, 2.51, 14.45], [-4.04, 3.88, 15.31], [-0.54, 6.15, 15.31], [-1.0, 1.14, 15.91], [-3.57, 8.89, 15.91], [0.47, 5.02, 16.77], [-1.14, 2.51, 16.77], [-2.45, 2.07, 17.63], [-2.13, 7.96, 17.63], [-0.98, 5.46, 18.23], [-3.59, 4.57, 18.23], [-0.68, 7.52, 19.09], [3.22, 5.02, 19.09], [-2.43, 6.37, 19.99], [-2.15, 3.66, 19.99], [-4.92, 3.67, 20.57], [0.34, 6.36, 20.57], [-1.13, 2.47, 21.41], [0.49, 5.0, 21.42], [-6.35, 4.57, 22.3], [1.77, 5.46, 22.31], [-2.6, 2.85, 22.9], [-1.98, 7.19, 22.9], [-2.29, 5.01, 23.58], [-0.68, 7.52, 23.84], [-3.6, 3.86, 24.74], [-0.98, 6.17, 24.74], [-1.0, 4.19, 37.9], [-3.1, 3.77, 38.27], [-3.09, 3.77, 35.96], [-0.98, 4.19, 35.68], [-1.0, 4.19, 33.42], [-3.11, 3.77, 33.71], [-3.1, 3.72, 31.45], [-1.02, 4.23, 31.14], [-1.02, 4.27, 28.9], [-3.07, 3.71, 29.2], [-3.19, 3.79, 26.88], [-0.94, 4.09, 26.72], [1.6, 2.52, 37.9], [-0.5, 2.1, 38.27], [-0.49, 2.1, 35.96], [1.62, 2.52, 35.68], [1.6, 2.52, 33.42], [-0.51, 2.1, 33.71], [-0.5, 2.13, 31.45], [1.6, 2.51, 31.13], [1.61, 2.51, 28.92], [-0.53, 2.15, 29.17], [-0.48, 1.97, 26.97], [1.61, 2.51, 26.75], [-3.6, 5.86, 37.9], [-5.7, 5.44, 38.27], [-5.69, 5.44, 35.96], [-3.58, 5.86, 35.68], [-3.6, 5.86, 33.42], [-5.71, 5.44, 33.71], [-5.69, 5.47, 31.45], [-3.58, 5.82, 31.14], [-3.57, 5.78, 28.9], [-5.68, 5.46, 29.15], [-5.82, 5.49, 26.75], [-3.64, 5.95, 26.72], [-2.61, 1.68, 37.9], [-1.49, 6.28, 38.27], [-1.48, 6.28, 35.96], [-2.6, 1.68, 35.68], [-2.61, 1.68, 33.42], [-1.5, 6.28, 33.71], [-1.49, 6.33, 31.45], [0.64, 6.65, 31.13], [0.6, 6.64, 28.89], [-1.53, 6.34, 29.2], [-1.39, 6.25, 26.88], [-2.55, 1.68, 26.67], [-0.01, 0.01, 37.9], [1.11, 4.61, 38.27], [1.12, 4.61, 35.96], [0.0, 0.01, 35.68], [-0.01, 0.01, 33.42], [1.1, 4.61, 33.71], [1.1, 4.57, 31.45], [-0.01, 0.01, 31.15], [-0.01, 0.01, 28.95], [1.09, 4.58, 29.15], [1.23, 4.55, 26.76], [-0.01, 0.01, 25.89], [-5.21, 3.35, 37.9], [-4.09, 7.95, 38.27], [-4.08, 7.95, 35.96], [-5.2, 3.35, 35.68], [-5.21, 3.35, 33.42], [-4.1, 7.95, 33.71], [-4.09, 7.92, 31.45], [-5.23, 3.4, 31.13], [-5.19, 3.4, 28.89], [-4.06, 7.89, 29.17], [-4.1, 8.07, 26.97], [-2.04, 8.35, 26.66]], "relaxed_positions_A": [[-3.63, 6.09, 6.54], [-0.93, 3.93, 6.53], [-5.05, 5.01, 7.59], [-3.43, 7.52, 7.32], [-4.78, 7.23, 8.28], [0.19, 2.81, 8.29], [-6.48, 5.44, 8.97], [1.9, 4.59, 8.98], [1.61, 2.51, 9.79], [-2.29, 5.02, 9.83], [-0.13, 1.36, 10.68], [-4.44, 8.67, 10.68], [0.61, 3.65, 11.27], [-5.18, 6.38, 11.27], [-3.43, 7.52, 12.13], [-5.04, 5.02, 12.13], [-0.84, 4.57, 12.99], [-3.74, 5.46, 12.99], [-4.88, 7.96, 13.6], [0.31, 2.07, 13.6], [-2.29, 5.02, 14.45], [1.61, 2.51, 14.45], [1.47, 3.88, 15.31], [-6.05, 6.15, 15.31], [-3.29, 6.15, 15.91], [-1.28, 3.88, 15.91], [-5.04, 5.02, 16.77], [-3.43, 7.52, 16.77], [-4.74, 7.08, 17.63], [0.16, 2.95, 17.63], [-6.5, 5.46, 18.23], [1.92, 4.57, 18.23], [1.61, 2.51, 19.09], [-2.29, 5.02, 19.09], [-0.14, 1.36, 19.94], [-4.44, 8.67, 19.95], [0.62, 3.63, 20.58], [-5.19, 6.4, 20.58], [-3.45, 7.56, 21.42], [-5.05, 5.02, 21.41], [-0.84, 4.57, 22.27], [-3.74, 5.46, 22.27], [-4.85, 7.96, 22.96], [0.27, 2.07, 22.96], [3.22, 5.02, 23.73], [-6.19, 7.52, 23.84], [1.35, 4.0, 24.47], [-5.93, 6.03, 24.47], [-1.34, 1.08, 6.54], [-3.21, 8.94, 6.53], [0.47, 5.01, 7.59], [-1.14, 2.51, 7.32], [-2.49, 2.21, 8.28], [-2.1, 7.83, 8.29], [-0.97, 5.44, 8.97], [-3.61, 4.59, 8.98], [-3.9, 2.51, 9.79], [-0.0, 0.0, 9.83], [-2.42, 6.38, 10.68], [-2.15, 3.65, 10.68], [-4.91, 3.65, 11.27], [0.33, 6.38, 11.27], [-1.14, 2.51, 12.13], [0.47, 5.02, 12.13], [-6.35, 4.57, 12.99], [1.77, 5.46, 12.99], [-2.6, 2.95, 13.6], [-1.98, 7.08, 13.6], [3.22, 5.02, 14.45], [-3.9, 2.51, 14.45], [-4.04, 3.88, 15.31], [-0.54, 6.15, 15.31], [-1.0, 1.14, 15.91], [-3.57, 8.89, 15.91], [0.47, 5.02, 16.77], [-1.14, 2.51, 16.77], [-2.45, 2.07, 17.63], [-2.13, 7.96, 17.63], [-0.98, 5.46, 18.23], [-3.59, 4.57, 18.23], [-0.68, 7.52, 19.09], [3.22, 5.02, 19.09], [-2.43, 6.38, 19.96], [-2.14, 3.65, 19.96], [-4.89, 3.67, 20.54], [0.32, 6.36, 20.54], [-1.13, 2.47, 21.42], [0.48, 5.01, 21.41], [-6.35, 4.56, 22.24], [1.78, 5.47, 22.24], [-2.59, 2.84, 22.89], [-1.99, 7.19, 22.89], [-2.29, 5.02, 23.61], [-0.68, 7.52, 23.82], [-3.65, 3.89, 24.7], [-0.93, 6.15, 24.7], [-1.01, 4.19, 37.87], [-3.11, 3.77, 38.25], [-3.1, 3.77, 35.93], [-0.99, 4.19, 35.66], [-1.01, 4.19, 33.4], [-3.12, 3.77, 33.68], [-3.08, 3.74, 31.43], [-0.98, 4.19, 31.1], [-1.03, 4.28, 28.85], [-3.03, 3.69, 29.18], [-3.24, 3.83, 26.88], [-0.95, 4.09, 26.68], [1.59, 2.51, 37.87], [-0.51, 2.1, 38.25], [-0.5, 2.1, 35.93], [1.61, 2.52, 35.66], [1.59, 2.52, 33.4], [-0.52, 2.1, 33.68], [-0.49, 2.1, 31.43], [1.61, 2.51, 31.06], [1.61, 2.51, 28.82], [-0.54, 2.14, 29.02], [-0.45, 1.94, 26.87], [1.61, 2.51, 26.59], [-3.61, 5.86, 37.87], [-5.71, 5.44, 38.25], [-5.7, 5.44, 35.93], [-3.59, 5.86, 35.66], [-3.61, 5.86, 33.4], [-5.72, 5.44, 33.68], [-5.7, 5.46, 31.43], [-3.6, 5.84, 31.1], [-3.55, 5.76, 28.84], [-5.68, 5.47, 29.09], [-5.81, 5.46, 26.72], [-3.63, 5.95, 26.68], [-2.62, 1.68, 37.87], [-1.5, 6.28, 38.25], [-1.48, 6.28, 35.93], [-2.6, 1.68, 35.66], [-2.62, 1.68, 33.4], [-1.51, 6.28, 33.68], [-1.5, 6.3, 31.43], [0.64, 6.66, 31.1], [0.56, 6.62, 28.84], [-1.55, 6.35, 29.18], [-1.34, 6.21, 26.88], [-2.53, 1.74, 26.64], [-0.02, 0.01, 37.87], [1.1, 4.6, 38.25], [1.12, 4.61, 35.93], [-0.0, 0.01, 35.66], [-0.02, 0.01, 33.4], [1.09, 4.61, 33.68], [1.12, 4.58, 31.43], [-0.0, 0.0, 31.09], [-0.0, 0.0, 28.86], [1.1, 4.57, 29.09], [1.23, 4.57, 26.72], [-0.0, 0.0, 25.85], [-5.22, 3.35, 37.87], [-4.1, 7.95, 38.25], [-4.08, 7.95, 35.93], [-5.2, 3.35, 35.66], [-5.22, 3.35, 33.4], [-4.11, 7.95, 33.68], [-4.09, 7.94, 31.43], [-5.22, 3.37, 31.1], [-5.14, 3.42, 28.84], [-4.04, 7.9, 29.02], [-4.14, 8.1, 26.87], [-2.05, 8.3, 26.63]], "largest_force_eV_per_A": 0.062}, "run_times": ["structure search with the learned potential PET-MAD and D3 (168 atoms): 328 s on 16 vCPUs (AMD EPYC).", "r²SCAN+rVV10 potentials and edges of a bulk crystal in our DFT code (12 atoms): 7 s on 16 vCPUs (AMD EPYC).", "HSE06 band edges of a bulk crystal in our DFT code (12 atoms): 29 s on 16 vCPUs (Intel Xeon).", "r²SCAN+rVV10 relaxation of a slab in our DFT code, 3 runs (72 to 168 atoms): 73 to 930 s each on 16 vCPUs (AMD EPYC).", "r²SCAN+rVV10 single point of a slab in our DFT code, 3 runs (72 to 168 atoms): 74 to 687 s each on 16 vCPUs (AMD EPYC, Intel Xeon)."]}